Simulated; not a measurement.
{"material": "Fm-3m ScSb(100) on F-43m ZnSe(110)", "family": "metals on semiconductors and insulators", "design": {"substrate": "ZnSe", "film": "ScSb", "fit": 1}, "method": "One abrupt interface between two stoichiometric slabs in vacuum, at 0 K, with the film strained to the substrate. Indices are on the axes of each space group's standard setting. Each crystal was relaxed beforehand in r²SCAN+rVV10 in VASP. The learned potential PET-MAD ranked its faces and endings, and with D3 chose the arrangement, and but for magnetic metals and some other magnets set the film's thinning and inner displacements and each slab's far face, which DFT holds as they are. r²SCAN+rVV10 in our DFT code (PAW, 480 eV, dipole correction) relaxed up to 6 Å on each side of the interface, and the same atoms of each slab alone, for up to three pairs of endings. The values are those of the pair with the highest work of separation less the cost of its two cuts, which is the potential's less what the bare slabs gain in DFT. Band edges are those of the unstrained bulk crystals in HSE06, plus any spin–orbit shift from r²SCAN in VASP, lined up by the atoms' potentials in each slab's middle, and followed to the interface along any field there.", "check_against_measurements": {"summary": "The barriers were compared with published measurements on 249 pairs, whatever face was measured and with a pair's two barriers related by its measured gap, and were 0.45 eV off for electrons and 0.53 for holes (root mean square), with the largest misses on wide gaps. Their differences between two substrates under one metal beat predicting none, though for electrons only narrowly without the gaps of over 5 eV, but those between two metals on one substrate didn't: they were 0.44 eV off against 0.38, though 70% of those measured at 0.2 eV or more had the right sign. The works were compared with those of 62 pairs, mostly from liquid drops on ceramics or glass and then raised by 28% (the median by which the solid metals' calculated surface energies exceed their liquids' measured surface tensions), and were 0.76 J/m² too high on average, most of all on nitrides, SiC and diamond, and their differences were worse than predicting none (1.04 against 0.54 J/m²). The dipole is unchecked. Where two metals' barriers were calculated to differ by 0.65 eV or more, the measured difference was typically a third of that, so a ranking of metals is the calculation's, and may not hold in real contacts. The 25 electron barriers that were calculated at 0.6 eV or less, with 1.5 eV or more for holes, were 0.5 eV too low on average. About a fifth of the library was added after this comparison: most of its magnets, ordered alloys and semimetals, every crystal of over 24 atoms, and those with Pr, Nd or a noble gas. Eleven electron barriers with those metals, seven of them Cr's, were then 0.77 eV off, or 0.43 without Cr on BN, which was 2.2 eV too low. Three more were stopped unfinished.", "properties": {"electron barrier": {"bar": "missed, with an error in a change of substrate of 0.63 eV, against a bar of 0.40 and 1.31 for predicting no change", "least_change_taken_as_resolved": "0.65 eV"}, "hole barrier": {"bar": "missed, with an error in a change of substrate of 0.80 eV, against a bar of 0.40 and 1.71 for predicting no change", "least_change_taken_as_resolved": "0.8 eV"}}, "failed": {"a barrier's change between two metals on one substrate": "an error of 0.44 eV, against a bar of 0.40 and 0.38 for predicting no change", "work of separation": "an error in a change of 1.04 J/m², against a bar of 0.45 and 0.54 for predicting no change"}}, "known_limit": "Against measurements of liquid metals on crystals with a gap, this method's works of separation did worse than predicting no change. They are those of ideal, clean faces, and can be many times the measured ones, above all on diamond, SiC and nitrides. Our DFT code often warns that a k-mesh, which is shifted off Γ, lacks the crystal's symmetry. For 107 bulk crystals with that warning, the HSE06 gaps were within 0.1 eV of VASP's. Its effect on the slabs is untested.", "warnings": ["Nothing tests how far the two crystals would react in time, or whether this interface could be grown. Other faces, endings or oxygen contents can give very different values."], "substrate": {"formula": "ZnSe", "space_group": "F-43m", "lattice_lengths_A": [5.645, 5.645, 5.645], "face": "(110)", "cells_in_the_ending": 1, "outer_planes_before_relaxing": "ZnSe, ZnSe at 2.0 Å", "on_the_relaxed_bare_face": "each element's outermost atom lies at a depth of 0.0 Å for Se and 0.6 Å for Zn", "hse06_gap_eV": 2.34, "r2scan_rvv10_gap_without_spin_orbit_coupling_eV": 1.87, "spin_orbit_coupling_included": true, "bare_ionisation_energy_eV": 6.18, "bare_electron_affinity_eV": 3.84}, "film": {"formula": "ScSb", "space_group": "Fm-3m", "lattice_lengths_A": [5.872, 5.872, 5.872], "face": "(100)", "cells_in_the_ending": 1, "outer_planes_before_relaxing": "ScSb, ScSb at 2.9 Å", "on_the_relaxed_bare_face": "each element's outermost atom lies at a depth of 0.0 Å for Sb and 0.3 Å for Sc", "note": "The lattice lengths are the unstrained crystal's, and the bare levels the strained film's.", "bare_work_function_eV": 4.29}, "fit": "4 cells of ScSb(100) on 3 of ZnSe(110), with [001] along [001], in 67.6 Å² and 92 atoms; the film is strained by +2.0% and −3.9% in the plane and +0.5% along its normal", "values": {"electron_barrier_eV": 0.68, "hole_barrier_eV": 1.66, "work_of_separation_J_per_m2": 0.31, "shortest_distance_across_A": 2.77, "interface_dipole_eV": -0.23}, "standard_errors": {}, "definitions": {"electron_barrier_eV": "The substrate's conduction edge less the Fermi level.", "hole_barrier_eV": "The Fermi level less the substrate's valence edge.", "work_of_separation_J_per_m2": "The energy to part the interface into two relaxed slabs, with the film still strained.", "shortest_distance_across_A": "The shortest distance between an atom of the substrate and one of the film.", "interface_dipole_eV": "How far joining raises the film's levels against the substrate's, from where a common vacuum level puts them."}, "search": ["the learned potential PET-MAD, with D3's dispersion, relaxed 32 placings, and has a work of separation of 0.38 J/m² for this one", "ZnSe ends, before relaxing and in one cell of its face, in ZnSe, ZnSe at 2.0 Å", "ScSb ends, before relaxing and in one cell of its face, in ScSb, ScSb at 2.9 Å"], "other_endings": [], "bonding": "shortest distance across 2.77 Å (Sb–Zn, the film's atom first); contacts within 1.17 times their covalent radii and 0.7 Å of both atoms' shortest: Sb–Zn 3.0 per nm² at 2.77 Å, Sc–Se 4.4 per nm² at 2.87–3.10 Å", "structure": {"cell_A": [[0.0, 5.645, 0.0], [-11.974, 0.0, 0.0], [0.0, 0.0, 43.2]], "symbols": "Zn Se Zn Se Zn Se Zn Se Zn Se Zn Se Zn Se Zn Se Zn Se Zn Se Zn Se Zn Se Zn Se Zn Se Zn Se Zn Se Zn Se Zn Se Zn Se Zn Se Zn Se Zn Se Zn Se Zn Se Zn Se Zn Se Zn Se Zn Se Zn Se Zn Se Sc Sb Sc Sb Sc Sb Sc Sb Sc Sb Sc Sb Sc Sb Sc Sb Sc Sb Sc Sb Sc Sb Sc Sb Sc Sb Sc Sb Sc Sb Sc Sb", "substrate_atoms": 60, "positions_from_the_learned_potential_A": [[-5.99, 3.24, 7.31], [-3.99, 4.36, 6.68], [-7.98, 5.63, 8.75], [-5.99, 1.41, 8.85], [-5.99, 2.83, 10.85], [-7.98, 4.25, 10.8], [-7.98, 0.0, 12.82], [-5.99, 1.41, 12.82], [-5.99, 2.82, 14.81], [-7.98, 4.23, 14.81], [-7.98, 0.0, 16.81], [-5.99, 1.41, 16.81], [-5.99, 2.82, 18.8], [-7.98, 4.23, 18.8], [-7.95, 5.62, 20.81], [-5.99, 1.42, 20.83], [-5.99, 2.7, 22.92], [-7.96, 4.18, 22.83], [-8.18, 5.57, 24.81], [-5.98, 0.99, 24.72], [-2.0, 3.24, 7.31], [-0.0, 4.36, 6.68], [-3.99, 5.63, 8.75], [-2.0, 1.41, 8.85], [-1.99, 2.83, 10.85], [-3.99, 4.25, 10.8], [-3.99, 0.0, 12.82], [-2.0, 1.41, 12.82], [-2.0, 2.82, 14.81], [-3.99, 4.23, 14.81], [-3.99, 0.0, 16.81], [-2.0, 1.41, 16.81], [-2.0, 2.82, 18.8], [-3.99, 4.23, 18.8], [-4.03, 5.62, 20.81], [-2.01, 1.39, 20.77], [-2.0, 2.89, 22.67], [-4.01, 4.18, 22.83], [-3.79, 5.56, 24.81], [-2.06, 1.65, 24.73], [-9.98, 3.24, 7.31], [-7.99, 4.36, 6.68], [-11.97, 5.63, 8.75], [-9.98, 1.41, 8.85], [-9.98, 2.83, 10.85], [-11.97, 4.25, 10.8], [0.0, 0.0, 12.82], [-9.98, 1.41, 12.82], [-9.98, 2.82, 14.81], [0.0, 4.23, 14.81], [0.0, 0.0, 16.81], [-9.98, 1.41, 16.81], [-9.98, 2.82, 18.8], [0.0, 4.23, 18.8], [-0.0, 0.03, 20.74], [-9.96, 1.39, 20.77], [-9.97, 2.89, 22.67], [-11.97, 4.32, 22.77], [-11.97, 0.53, 24.3], [-9.91, 1.65, 24.74], [-0.01, 2.7, 36.2], [-0.01, 5.52, 36.52], [-0.01, 5.52, 33.46], [-0.01, 2.7, 33.36], [-0.01, 2.71, 30.45], [-0.01, 5.53, 30.56], [-0.01, 5.6, 27.77], [-0.01, 2.79, 27.53], [-6.0, 2.7, 36.2], [-6.0, 5.52, 36.52], [-6.0, 5.52, 33.46], [-6.0, 2.7, 33.36], [-6.0, 2.73, 30.43], [-6.0, 5.56, 30.45], [-6.0, 0.18, 27.41], [-6.01, 2.99, 27.52], [-3.01, 5.52, 36.2], [-3.01, 2.7, 36.52], [-3.01, 2.7, 33.46], [-3.01, 5.52, 33.36], [-3.06, 5.51, 30.43], [-3.0, 2.69, 30.47], [-2.94, 2.57, 27.51], [-3.01, 5.38, 27.44], [-8.99, 5.52, 36.2], [-8.99, 2.7, 36.52], [-8.99, 2.7, 33.46], [-8.99, 5.52, 33.36], [-8.94, 5.51, 30.43], [-9.0, 2.69, 30.47], [-9.06, 2.57, 27.51], [-8.98, 5.38, 27.44]], "relaxed_positions_A": [[-5.99, 3.24, 7.31], [-3.99, 4.36, 6.68], [-7.98, 5.63, 8.75], [-5.99, 1.41, 8.85], [-5.99, 2.83, 10.85], [-7.98, 4.25, 10.8], [-7.98, 0.0, 12.82], [-5.99, 1.41, 12.82], [-5.99, 2.82, 14.81], [-7.98, 4.23, 14.81], [-7.98, 0.0, 16.81], [-5.99, 1.41, 16.81], [-5.99, 2.82, 18.8], [-7.98, 4.23, 18.8], [-7.94, 5.63, 20.83], [-5.99, 1.43, 20.82], [-5.99, 2.7, 22.94], [-7.96, 4.19, 22.82], [-8.17, 5.58, 24.81], [-5.99, 1.02, 24.74], [-2.0, 3.24, 7.31], [-0.0, 4.36, 6.68], [-3.99, 5.63, 8.75], [-2.0, 1.41, 8.85], [-1.99, 2.83, 10.85], [-3.99, 4.25, 10.8], [-3.99, 0.0, 12.82], [-2.0, 1.41, 12.82], [-2.0, 2.82, 14.81], [-3.99, 4.23, 14.81], [-3.99, 0.0, 16.81], [-2.0, 1.41, 16.81], [-2.0, 2.82, 18.8], [-3.99, 4.23, 18.8], [-4.03, 5.63, 20.83], [-2.01, 1.4, 20.76], [-2.01, 2.89, 22.68], [-4.02, 4.19, 22.82], [-3.81, 5.58, 24.81], [-2.06, 1.65, 24.73], [-9.98, 3.24, 7.31], [-7.99, 4.36, 6.68], [-11.97, 5.63, 8.75], [-9.98, 1.41, 8.85], [-9.98, 2.83, 10.85], [-11.97, 4.25, 10.8], [0.0, 0.0, 12.82], [-9.98, 1.41, 12.82], [-9.98, 2.82, 14.81], [0.0, 4.23, 14.81], [0.0, 0.0, 16.81], [-9.98, 1.41, 16.81], [-9.98, 2.82, 18.8], [0.0, 4.23, 18.8], [-0.0, 0.04, 20.74], [-9.96, 1.4, 20.76], [-9.97, 2.9, 22.68], [-11.98, 4.32, 22.76], [-11.98, 0.55, 24.27], [-9.92, 1.65, 24.73], [-0.01, 2.7, 36.21], [-0.01, 5.52, 36.54], [-0.01, 5.51, 33.48], [-0.01, 2.69, 33.38], [-0.01, 2.7, 30.48], [-0.01, 5.52, 30.57], [-0.01, 5.53, 27.77], [-0.01, 2.73, 27.57], [-6.0, 2.7, 36.21], [-6.0, 5.52, 36.54], [-6.0, 5.51, 33.48], [-6.0, 2.69, 33.38], [-6.0, 2.72, 30.45], [-6.0, 5.55, 30.48], [-6.0, 0.15, 27.48], [-6.0, 2.97, 27.53], [-3.01, 5.52, 36.21], [-3.0, 2.69, 36.54], [-3.0, 2.69, 33.48], [-3.01, 5.51, 33.38], [-3.05, 5.49, 30.46], [-3.01, 2.67, 30.49], [-2.94, 2.6, 27.55], [-3.01, 5.4, 27.45], [-8.99, 5.52, 36.21], [-8.99, 2.69, 36.54], [-8.99, 2.69, 33.48], [-8.99, 5.51, 33.38], [-8.95, 5.49, 30.46], [-8.99, 2.67, 30.49], [-9.05, 2.6, 27.54], [-8.98, 5.4, 27.45]], "largest_force_eV_per_A": 0.046}, "run_times": ["structure search with the learned potential PET-MAD and D3 (92 atoms): 132 s on 16 vCPUs (AMD EPYC).", "r²SCAN+rVV10 potentials and edges of a bulk crystal in our DFT code (2 atoms): 5 s on 16 vCPUs (Intel Xeon).", "HSE06 band edges of a bulk crystal in our DFT code (2 atoms): 6 s on 16 vCPUs (AMD EPYC).", "r²SCAN+rVV10 relaxation of a slab in our DFT code, 3 runs (32 to 92 atoms): 47 to 237 s each on 16 vCPUs (Intel Xeon).", "r²SCAN+rVV10 single point of a slab in our DFT code, 3 runs (32 to 92 atoms): 35 to 202 s each on 16 vCPUs (AMD EPYC, Intel Xeon)."]}